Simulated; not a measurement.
{"formula": "FrK2Ag3P2", "space_group": "R-3m", "property": "Bader charges", "method": {"name": "r²SCAN+rVV10, with Bader's analysis of the density", "program": "our DFT code", "known_error": "In our tests on over 100 crystals, our DFT code's and VASP's mean charges of an element differed by 0.01 e in the median, and by about 0.3 e at most, in perchlorates, where our DFT code's match a calculation with all the electrons."}, "notes": ["A Bader charge is not an oxidation state: in a salt it's usually smaller, and in an alloy it also counts how the atoms share the space.", "Our own script averages the atoms' charges, and gives any maximum of the density on a bond between two like atoms of a non-metal or metalloid to those atoms.", "The values leave out spin–orbit coupling.", "The remaining notes are on the crystal's structure and ground state.", "Nearly all the compounds of Fr from which the hull is built are copies of like elements' compounds, so a missing competing phase is likelier than usual.", "The gap in r²SCAN+rVV10 is typically 20 to 30% too narrow, by our tests."], "structure": {"cell": {"a": 5.983, "c": 21.162}, "sites": [["Fr", "3a", 0, 0, 0], ["K", "6c", 0, 0, 0.4076], ["Ag", "9d", 0.5, 0, 0.5], ["P", "6c", 0, 0, 0.2489]], "relaxed_in": "r²SCAN+rVV10", "starting_structure": "a guess, made by putting other elements into another crystal's structure, with its cell estimated from like compounds, by learned potentials and a fit to DFT's volumes"}, "values": {"mean_charges_e": {"Fr": 0.72, "K": 0.77, "Ag": -0.1, "P": -0.99}, "mean_basin_volumes_Å3": {"Fr": 40.0, "K": 21.1, "Ag": 24.5, "P": 31.6}}, "ground_state": {"method": "r²SCAN+rVV10", "program": "our DFT code", "energy_above_hull_meV_per_atom": 0, "magnetic_order": "none"}, "run_times": {"this_property": ["Our DFT code, r²SCAN+rVV10 single point with Bader charges (8 atoms, 196 k-points): 42 s on 4 vCPUs (Intel Xeon)."]}}